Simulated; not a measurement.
{"formula": "La3Pt2Ag2Ge4", "space_group": "Immm", "property": "orbital make-up of the electronic states", "method": {"name": "r²SCAN, with Löwdin's projections of the states", "program": "our DFT code", "known_error": "In our tests on 61 crystals, our DFT code and VASP agreed within 0.05 eV on a centre and 1 point on a share nine times in ten, but another choice of orbitals often changes a share by 10 to 60% of itself, and typically moves a centre by 0.1 eV, or by 0.3 for an early metal's d and 0.7 for a metal's p."}, "notes": ["Our DFT code projects the states on free atoms' orbitals, made orthogonal by Löwdin's method, and our own script averages over energy, so counts and shares are approximate.", "A shell's centre is the mean energy of the middle 80% of its filled states, over all its element's atoms, and its marks are the means around their 10% and 90% points. Its count includes its share of the bonds, so a formally empty shell has one too.", "Energies are from the Fermi level, and states are counted down to −12 eV, or −17 for La 5d, Ge 4s and Ge 4p. A shell may have gaps between its marks, so its centre is a mean and needn't be a level. Weight in a distant band can pull a mark far out, and the centre too.", "Densities of states are of both spins, and are converged to about 5%, except beside narrow peaks and in dips. Those at the Fermi level are averaged over about 0.1 eV, so beside a steep edge they take in its tail.", "The rest of the states lies in shells that aren't named, such as most elements' outer s, or in no orbital, as between the atoms. Most metals' empty p shells aren't projected on, so their neighbours' counts and shares take in part of that weight.", "The d shell of La is wide enough to take in part of the neighbours' states, so its weight in the filled states and at the Fermi level can be too high.", "The f shell of La is empty in the free atom, so its count is mixed in from other states, and its weight in the filled states and at the Fermi level depends much on the projection.", "These states are calculated without spin–orbit coupling, which would split Pt 5d."], "structure": {"cell": {"a": 4.318, "b": 4.356, "c": 25.87}, "sites": [["La", "2a", 0, 0, 0], ["La", "4j", 0.5, 0, 0.3554], ["Pt", "4j", 0.5, 0, 0.0935], ["Ag", "4i", 0, 0, 0.2497], ["Ge", "4i", 0, 0, 0.4512], ["Ge", "4j", 0.5, 0, 0.1888]], "relaxed_in": "r²SCAN", "starting_structure": "a guess, made by putting other elements into another crystal's structure, and relaxing or resizing it with learned potentials"}, "values": {"filled_shells": {"La 5d": {"electrons_per_atom": 2.0, "centre_eV": -2.43, "lower_mark_eV": -7.4, "upper_mark_eV": -0.3}, "La 4f": {"electrons_per_atom": 0.2, "centre_eV": -1.73, "lower_mark_eV": -5.0, "upper_mark_eV": -0.2}, "Pt 5d": {"electrons_per_atom": 8.9, "centre_eV": -3.49, "lower_mark_eV": -4.8, "upper_mark_eV": -1.9}, "Ag 4d": {"electrons_per_atom": 9.7, "centre_eV": -5.0, "lower_mark_eV": -5.8, "upper_mark_eV": -3.8}, "Ge 4s": {"electrons_per_atom": 1.4, "centre_eV": -8.65, "lower_mark_eV": -10.0, "upper_mark_eV": -3.2}, "Ge 4p": {"electrons_per_atom": 3.0, "centre_eV": -2.64, "lower_mark_eV": -5.6, "upper_mark_eV": -0.4}}, "states_at_the_fermi_level_per_eV_per_atom": 0.59, "mean_states_per_eV_per_atom_in_ranges_from_the_fermi_level": {"−1.5 to 0 eV": 0.62, "−0.3 to 0 eV": 0.63, "0 to 0.3 eV": 0.47, "0 to 1.5 eV": 0.38}, "shares_at_the_fermi_level_percent": {"La 5d": 36, "Ge 4p": 36, "Pt 5d": 10, "La 4f": 5, "Ag 4d": 3, "Ge 4s": 1, "the rest": 9}, "states_at_the_fermi_level_per_eV_per_atom_of_its_element": {"La 5d": 0.78, "La 4f": 0.1, "Pt 5d": 0.34, "Ag 4d": 0.1, "Ge 4s": 0.022, "Ge 4p": 0.58}}, "ground_state": {"method": "r²SCAN", "program": "our DFT code", "energy_above_hull_meV_per_atom": 15, "magnetic_order": "none"}, "notes_on_the_results": {"notes": ["Within 1.5 eV of the Fermi level the density of states, per eV and atom and averaged over about 0.1 eV, is highest (0.69) at −0.80 eV. Within 1.5 eV of the Fermi level it is lowest (0.26) at +0.55 eV."]}, "run_times": {"this_property": ["Our DFT code, r²SCAN single point with density of states (11 atoms, 8×8×8 k-mesh, 16×16×16 k-mesh for the density of states): 81 s on 16 vCPUs (AMD EPYC)."]}}